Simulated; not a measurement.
{"series": "Adsorption of chlorinating gases on hydroxylated rutile SnO₂(110), with 4.7 terminal OH and 4.7 bridging OH per nm²", "what_changes": "the gas", "about": "These values are gathered from the members' own records, and the series may have further members that aren't given here. A pair of members is compared in the methods that have both. The methods disagree on it if two put it in opposite orders, each by more than any stated margin, and it's otherwise too close to tell if one is within that margin. Signs are counted likewise. A percentage is null where the mean size is within the margin. Agreement between methods doesn't show that they're right.", "quantities": [{"quantity": "adsorption energy, in eV", "methods_and_checks": ["Plane-wave PAW DFT, with one adsorbate in a periodic slab's cell. A learned potential proposed the poses, r²SCAN+rVV10 relaxed the best, and the other functionals took its lowest structure, which they relaxed again on metals and left as it was elsewhere, so another form may be lower in them. Each value is for the lowest structure found in which the adsorbate stays whole, counted from the clean slab and the free adsorbate, and is negative for binding. A member that reacted in every start, or in effect in its lowest structure, is missing. Reactions weren't searched for and no barrier was calculated, so a member with no remark on a lower product may be only metastable too. Members can also differ in their cell, as each one's coverage shows, and unlike surfaces in their slab's thickness and in how fully they're ended."], "members": [{"member": "HCl", "note": "0.8 per nm²; hydrogen-bonded; the search also met a lower product of a reaction, at -0.81 eV in r²SCAN+rVV10; its class is unchecked against measurements", "r²SCAN+rVV10": -0.54, "rev-vdW-DF2": -0.47, "RPBE-D3": -0.41, "HSE06-D3": -0.55, "ωB97M-V": -0.4}, {"member": "Cl2", "note": "0.8 per nm²; hydrogen-bonded; its class is unchecked against measurements", "r²SCAN+rVV10": -0.42, "rev-vdW-DF2": -0.37, "RPBE-D3": -0.33, "HSE06-D3": -0.38, "ωB97M-V": -0.31}, {"member": "BCl3", "note": "0.8 per nm²; B bonded to the surface's O at 1.47 Å, hydrogen-bonded; its class is unchecked against measurements", "r²SCAN+rVV10": -1.31, "rev-vdW-DF2": -1.11, "RPBE-D3": -0.93, "HSE06-D3": -1.45, "ωB97M-V": -1.37}], "agreement": {"margin": 0.05, "all methods": {"on_each_member's_sign": {"agree": 3, "disagree": 0}, "on_each_pair's_order": {"agree": 3, "disagree": 0}}, "rev-vdW-DF2 against r²SCAN+rVV10": {"on_each_member's_sign": {"agree": 3, "disagree": 0}, "on_each_pair's_order": {"agree": 3, "disagree": 0}, "mean_difference": 0.107, "mean_absolute_difference_as_percent_of_the_mean_size": 14.1, "mean_absolute_difference_in_changes_between_members_as_percent_of_their_mean_size": 16.9}, "RPBE-D3 against r²SCAN+rVV10": {"on_each_member's_sign": {"agree": 3, "disagree": 0}, "on_each_pair's_order": {"agree": 3, "disagree": 0}, "mean_difference": 0.2, "mean_absolute_difference_as_percent_of_the_mean_size": 26.4, "mean_absolute_difference_in_changes_between_members_as_percent_of_their_mean_size": 32.6}, "HSE06-D3 against r²SCAN+rVV10": {"on_each_member's_sign": {"agree": 3, "disagree": 0}, "on_each_pair's_order": {"agree": 3, "disagree": 0}, "mean_difference": -0.0367, "mean_absolute_difference_as_percent_of_the_mean_size": 8.4, "mean_absolute_difference_in_changes_between_members_as_percent_of_their_mean_size": 20.2}, "ωB97M-V against r²SCAN+rVV10": {"on_each_member's_sign": {"agree": 3, "disagree": 0}, "on_each_pair's_order": {"agree": 3, "disagree": 0}, "mean_difference": 0.0633, "mean_absolute_difference_as_percent_of_the_mean_size": 13.7, "mean_absolute_difference_in_changes_between_members_as_percent_of_their_mean_size": 22.5}}}]}